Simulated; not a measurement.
{"series": "Slip in zinc-blende CdSe", "what_changes": "the fault or slip", "about": "These values are gathered from the members' own records, and the series may have further members that aren't given here. A pair of members is compared in the methods that have both. The methods disagree on it if two put it in opposite orders, each by more than any stated margin, and it's otherwise too close to tell if one is within that margin. Signs are counted likewise. A percentage is null where the mean size is within the margin. Agreement between methods doesn't show that they're right.", "quantities": [{"quantity": "the highest energy on the straight path, in mJ/m²", "methods_and_checks": ["r²SCAN relaxed a member in the DFT code, with plane waves and PAW, and any other functional is a single point on that structure, scaled to its own volume but for HSE06 and TASK. The energy of slip hasn't been checked against measurements."], "members": [{"member": "slip by 1/2[1 -1 0] on (1 1 0)", "r2SCAN": 608.0, "HSE06": 654.0, "PBEsol": 589.0, "LDA": 620.0}, {"member": "slip by 1/2[1 -1 0] on (1 1 1), in the glide set", "note": "In HSE06 the DFT code warned of small_band_overlap. That is a numerical caution on a cell with little or no gap, and not a finding.", "r2SCAN": 1926.0, "HSE06": 1941.0, "PBEsol": 1920.0, "LDA": 2084.0}, {"member": "slip by 1/2[1 -1 0] on (1 1 1), in the shuffle set", "r2SCAN": 495.0, "HSE06": 536.0, "PBEsol": 472.0, "LDA": 491.0}, {"member": "slip by 1/2[1 1 0] on (0 0 1)", "r2SCAN": 1103.0, "HSE06": 1166.0, "PBEsol": 1046.0, "LDA": 1097.0}, {"member": "slip by 1/6[1 1 -2] on (1 1 1), in the glide set", "r2SCAN": 576.0, "HSE06": 559.0, "PBEsol": 602.0, "LDA": 669.0}, {"member": "slip by 1/6[1 1 -2] on (1 1 1), in the glide set, beside an intrinsic fault, as in twinning", "r2SCAN": 575.0, "HSE06": 559.0, "PBEsol": 604.0, "LDA": 672.0}], "agreement": {"margin": 5.0, "all methods": {"on_each_member's_sign": {"agree": 6, "disagree": 0}, "on_each_pair's_order": {"agree": 12, "disagree": 2, "too_close_to_tell": 1}}, "HSE06 against r2SCAN": {"on_each_member's_sign": {"agree": 6, "disagree": 0}, "on_each_pair's_order": {"agree": 14, "disagree": 0, "too_close_to_tell": 1}, "mean_difference": 22.0, "mean_absolute_difference_as_percent_of_the_mean_size": 3.7, "mean_absolute_difference_in_changes_between_members_as_percent_of_their_mean_size": 7.0}, "PBEsol against r2SCAN": {"on_each_member's_sign": {"agree": 6, "disagree": 0}, "on_each_pair's_order": {"agree": 12, "disagree": 2, "too_close_to_tell": 1}, "mean_difference": -8.33, "mean_absolute_difference_as_percent_of_the_mean_size": 3.0, "mean_absolute_difference_in_changes_between_members_as_percent_of_their_mean_size": 6.7}, "LDA against r2SCAN": {"on_each_member's_sign": {"agree": 6, "disagree": 0}, "on_each_pair's_order": {"agree": 12, "disagree": 2, "too_close_to_tell": 1}, "mean_difference": 58.3, "mean_absolute_difference_as_percent_of_the_mean_size": 7.0, "mean_absolute_difference_in_changes_between_members_as_percent_of_their_mean_size": 13.7}}}, {"quantity": "the highest energy on the path that relaxes sideways, in mJ/m²", "methods_and_checks": ["r²SCAN relaxed a member in the DFT code, with plane waves and PAW, and any other functional is a single point on that structure, scaled to its own volume but for HSE06 and TASK. The energy of slip hasn't been checked against measurements."], "members": [{"member": "slip by 1/2[1 -1 0] on (1 1 0)", "r2SCAN": 590.0, "HSE06": 620.0, "PBEsol": 573.0, "LDA": 614.0}, {"member": "slip by 1/2[1 -1 0] on (1 1 1), in the glide set", "note": "In HSE06 the DFT code warned of small_band_overlap. That is a numerical caution on a cell with little or no gap, and not a finding.", "r2SCAN": 575.0, "HSE06": 559.0, "PBEsol": 602.0, "LDA": 669.0}, {"member": "slip by 1/2[1 1 0] on (0 0 1)", "r2SCAN": 1032.0, "HSE06": 1082.0, "PBEsol": 992.0, "LDA": 1053.0}], "agreement": {"margin": 5.0, "all methods": {"on_each_member's_sign": {"agree": 3, "disagree": 0}, "on_each_pair's_order": {"agree": 2, "disagree": 1}}, "HSE06 against r2SCAN": {"on_each_member's_sign": {"agree": 3, "disagree": 0}, "on_each_pair's_order": {"agree": 3, "disagree": 0}, "mean_difference": 21.3, "mean_absolute_difference_as_percent_of_the_mean_size": 4.4, "mean_absolute_difference_in_changes_between_members_as_percent_of_their_mean_size": 14.4}, "PBEsol against r2SCAN": {"on_each_member's_sign": {"agree": 3, "disagree": 0}, "on_each_pair's_order": {"agree": 2, "disagree": 1}, "mean_difference": -10.0, "mean_absolute_difference_as_percent_of_the_mean_size": 3.8, "mean_absolute_difference_in_changes_between_members_as_percent_of_their_mean_size": 14.7}, "LDA against r2SCAN": {"on_each_member's_sign": {"agree": 3, "disagree": 0}, "on_each_pair's_order": {"agree": 2, "disagree": 1}, "mean_difference": 46.3, "mean_absolute_difference_as_percent_of_the_mean_size": 6.3, "mean_absolute_difference_in_changes_between_members_as_percent_of_their_mean_size": 16.0}}}]}